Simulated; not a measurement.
{"material": "I4₁/amd TiO₂(101) on Pnma Ca₂Ge(011)", "family": "junctions of semiconductors and insulators", "design": {"substrate": "Ca2Ge", "film": "TiO2 I4_1/amd", "fit": 1}, "method": "One abrupt interface between two stoichiometric slabs in vacuum, at 0 K, with the film strained to the substrate. Indices are on the axes of each space group's standard setting. Each crystal was relaxed beforehand in r²SCAN+rVV10 in VASP. The learned potential PET-MAD ranked its faces and endings, and with D3 chose the arrangement, and but for magnetic metals and some other magnets set the film's thinning and inner displacements and each slab's far face, which DFT holds as they are. r²SCAN+rVV10 in our DFT code (PAW, 480 eV, dipole correction) relaxed up to 6 Å on each side of the interface, and the same atoms of each slab alone, for up to three pairs of endings. The values are those of the pair with the highest work of separation less the cost of its two cuts, which is the potential's less what the bare slabs gain in DFT. Band edges are those of the unstrained bulk crystals in HSE06, plus any spin–orbit shift from r²SCAN in VASP, lined up by the atoms' potentials in each slab's middle, and followed to the interface along any field there.", "check_against_measurements": {"summary": "The valence offsets were compared with published measurements on 103 pairs, whatever face was measured, and the conduction offsets on 40, many of them derived from measured gaps. They were 0.91 and 0.93 eV off (root mean square). Half of the valence offsets were within 0.38 eV, but 19 missed by over 1 eV, and the worst by 3.9 eV. Sorted afterwards, those with a face that is said to be made neutral by a partly filled plane, or with a warning of a field, did no better than predicting no change, and those with a gap of over 6 eV were about 1.2 eV off. The work and the dipole are unchecked. About a fifth of the library was added after this comparison: most of its magnets, ordered alloys and semimetals, every crystal of over 24 atoms, and those with Pr, Nd or a noble gas.", "properties": {"valence offset": {"bar": "missed, with a mean error in a change of 0.92 eV, against a bar of 0.35 and 1.76 for predicting no change", "least_change_taken_as_resolved": "0.95 eV"}, "conduction offset": {"bar": "missed, with a mean error in a change of 0.70 eV, against a bar of 0.35 and 1.42 for predicting no change", "least_change_taken_as_resolved": "0.95 eV"}}}, "known_limit": "Our DFT code often warns that a k-mesh, which is shifted off Γ, lacks the crystal's symmetry. For 107 bulk crystals with that warning, the HSE06 gaps were within 0.1 eV of VASP's. Its effect on the slabs is untested.", "warnings": ["Nothing tests how far the two crystals would react in time, or whether this interface could be grown. Other faces, endings or oxygen contents can give very different values."], "caution": "Some of these results are doubtful; see the notes after them.", "substrate": {"formula": "Ca2Ge", "space_group": "Pnma", "lattice_lengths_A": [7.615, 4.823, 8.999], "face": "(011)", "cells_in_the_ending": 1, "outer_planes_before_relaxing": "Ca₂, Ca₂Ge₂ at 1.1 Å, Ca₂Ge₂ at 2.5 Å", "on_the_relaxed_bare_face": "each element's outermost atom lies at a depth of 0.0 Å for Ca and 0.9 Å for Ge", "hse06_gap_eV": 0.69, "r2scan_rvv10_gap_without_spin_orbit_coupling_eV": 0.56, "spin_orbit_coupling_included": true, "bare_ionisation_energy_eV": 2.48, "bare_electron_affinity_eV": 1.78}, "film": {"formula": "TiO2", "space_group": "I4_1/amd", "lattice_lengths_A": [3.785, 3.785, 9.516], "face": "(101)", "cells_in_the_ending": 1, "outer_planes_before_relaxing": "O, TiO at 0.8 Å, TiO at 1.5 Å, O at 2.3 Å", "on_the_relaxed_bare_face": "each element's outermost atom lies at a depth of 0.0 Å for O and 0.8 Å for Ti", "note": "The lattice lengths are the unstrained crystal's, and the bare levels the strained film's.", "hse06_gap_eV": 3.59, "r2scan_rvv10_gap_without_spin_orbit_coupling_eV": 2.48, "spin_orbit_coupling_included": false, "bare_ionisation_energy_eV": 8.54, "bare_electron_affinity_eV": 4.95}, "fit": "4 cells of TiO₂(101) on 1 of Ca₂Ge(011), with [010] along [100], in 77.8 Å² and 216 atoms; the film is strained by +0.6% and −0.3% in the plane and +0.1% along its normal", "values": {"valence_offset_eV": -3.06, "conduction_offset_eV": -0.16, "work_of_separation_J_per_m2": 1.9, "shortest_distance_across_A": 2.18, "interface_dipole_eV": 3.01, "alignment": "staggered (type II), with the lower conduction edge in TiO₂ and the higher valence edge in Ca₂Ge"}, "standard_errors": {"valence_offset_eV": 0.2, "conduction_offset_eV": 0.2, "interface_dipole_eV": 0.2}, "definitions": {"valence_offset_eV": "The film's valence edge less the substrate's.", "conduction_offset_eV": "The film's conduction edge less the substrate's.", "work_of_separation_J_per_m2": "The energy to part the interface into two relaxed slabs, with the film still strained.", "shortest_distance_across_A": "The shortest distance between an atom of the substrate and one of the film.", "interface_dipole_eV": "How far joining raises the film's levels against the substrate's, from where a common vacuum level puts them.", "standard_errors": "Rough allowances for tied endings, a field in a slab, charge in r²SCAN's bands or a semimetal's gap on the k-mesh. They aren't statistical, and leave out the method's own error."}, "search": ["the learned potential PET-MAD, with D3's dispersion, relaxed 32 placings, and has a work of separation of 1.86 J/m² for this one", "Ca₂Ge ends, before relaxing and in one cell of its face, in Ca₂, Ca₂Ge₂ at 1.1 Å, Ca₂Ge₂ at 2.5 Å", "TiO₂ ends, before relaxing and in one cell of its face, in O, TiO at 0.8 Å, TiO at 1.5 Å, O at 2.3 Å"], "other_endings": [], "bonding": "shortest distance across 2.18 Å (O–Ca, the film's atom first); contacts within 1.17 times their covalent radii and 0.7 Å of both atoms' shortest: O–Ca 16.7 per nm² at 2.18–2.78 Å, Ti–Ge 1.3 per nm² at 3.26 Å", "structure": {"cell_A": [[7.615, 0.0, 0.0], [0.0, 10.21, 0.0], [0.0, 0.0, 60.48]], "symbols": "Ca Ca Ca Ca Ge Ge Ge Ge Ca Ca Ca Ca Ca Ca Ca Ca Ge Ge Ge Ge Ca Ca Ca Ca Ca Ca Ca Ca Ge Ge Ge Ge Ca Ca Ca Ca Ca Ca Ca Ca Ge Ge Ge Ge Ca Ca Ca Ca Ca Ca Ca Ca Ge Ge Ge Ge Ca Ca Ca Ca Ca Ca Ca Ca Ge Ge Ge Ge Ca Ca Ca Ca O Ti O O Ti O O Ti O O Ti O O Ti O O Ti O O Ti O O Ti O O Ti O O Ti O O Ti O O Ti O O Ti O O Ti O O Ti O O Ti O O Ti O O Ti O O Ti O O Ti O O Ti O O Ti O O Ti O O Ti O O Ti O O Ti O O Ti O O Ti O O Ti O O Ti O O Ti O O Ti O O Ti O O Ti O O Ti O O Ti O O Ti O O Ti O O Ti O O Ti O O Ti O O Ti O O Ti O O Ti O O Ti O O Ti O O Ti O O Ti O", "substrate_atoms": 72, "positions_from_the_learned_potential_A": [[3.22, 3.78, 7.61], [0.57, 8.89, 7.61], [5.12, 6.64, 8.31], [6.3, 1.54, 8.31], [1.7, 1.37, 8.56], [2.11, 6.48, 8.56], [5.5, 4.05, 9.69], [5.92, 9.15, 9.69], [2.98, 9.11, 9.73], [0.83, 4.01, 9.74], [3.78, 2.02, 10.97], [0.03, 7.13, 10.97], [3.63, 5.88, 11.44], [0.18, 0.77, 11.44], [4.98, 8.99, 12.59], [6.44, 3.89, 12.59], [1.88, 3.68, 12.7], [1.93, 8.78, 12.7], [5.74, 6.45, 13.95], [5.68, 1.34, 13.95], [2.63, 1.13, 14.06], [1.17, 6.24, 14.06], [3.95, 4.22, 15.15], [7.47, 9.32, 15.15], [3.67, 8.19, 15.75], [0.14, 3.08, 15.75], [4.98, 1.06, 16.84], [6.44, 6.17, 16.84], [1.88, 5.95, 16.95], [1.93, 0.85, 16.95], [5.74, 8.73, 18.2], [5.68, 3.62, 18.2], [2.63, 3.41, 18.31], [1.17, 8.52, 18.31], [3.95, 6.5, 19.4], [7.47, 1.39, 19.4], [3.67, 0.25, 20.01], [0.14, 5.36, 20.01], [4.98, 3.34, 21.09], [6.44, 8.44, 21.09], [1.88, 8.23, 21.2], [1.93, 3.13, 21.2], [5.74, 0.8, 22.45], [5.68, 5.9, 22.45], [2.63, 5.69, 22.56], [1.17, 0.58, 22.56], [3.95, 8.77, 23.65], [7.47, 3.67, 23.65], [3.67, 2.53, 24.26], [0.14, 7.64, 24.26], [4.98, 5.62, 25.34], [6.44, 0.51, 25.34], [1.88, 0.3, 25.45], [1.93, 5.41, 25.45], [5.74, 3.07, 26.7], [5.68, 8.18, 26.7], [2.78, 7.94, 26.73], [1.07, 2.87, 26.73], [3.83, 0.91, 27.89], [7.55, 6.08, 27.96], [3.47, 4.69, 28.47], [0.38, 9.75, 28.4], [5.08, 8.16, 29.83], [6.35, 2.79, 29.46], [1.57, 2.35, 29.62], [2.29, 7.44, 29.56], [0.15, 7.71, 30.82], [3.8, 2.48, 30.84], [2.7, 9.97, 31.66], [0.99, 4.9, 31.66], [4.75, 5.11, 32.1], [6.63, 0.18, 31.98], [2.84, 1.44, 52.87], [2.84, 3.05, 52.02], [0.93, 3.54, 52.23], [2.84, 5.0, 51.48], [0.93, 5.37, 51.45], [2.84, 2.12, 50.51], [0.94, 4.98, 49.42], [2.85, 1.63, 48.62], [0.94, 2.03, 48.49], [2.84, 3.5, 47.94], [0.94, 3.86, 47.79], [2.84, 0.6, 47.06], [0.94, 3.53, 45.89], [0.94, 5.38, 45.15], [0.94, 0.63, 45.01], [2.84, 2.11, 44.42], [0.94, 2.47, 44.27], [0.94, 4.31, 43.54], [0.94, 2.14, 42.37], [0.94, 3.98, 41.63], [2.84, 4.34, 41.49], [2.84, 0.71, 40.9], [0.94, 1.07, 40.75], [0.94, 2.92, 40.02], [0.94, 0.74, 38.85], [0.94, 2.59, 38.11], [2.84, 2.89, 37.93], [0.94, 4.43, 37.46], [2.83, 4.77, 37.3], [0.9, 1.49, 36.41], [2.75, 4.26, 35.36], [0.97, 1.1, 34.53], [2.91, 1.26, 34.21], [0.94, 2.84, 33.48], [2.83, 3.21, 33.8], [2.73, 5.02, 32.99], [4.74, 6.55, 52.87], [4.74, 8.16, 52.02], [2.84, 8.65, 52.23], [4.74, 10.11, 51.48], [2.83, 0.26, 51.45], [4.74, 7.22, 50.51], [2.84, 10.08, 49.42], [4.75, 6.74, 48.62], [2.84, 7.13, 48.49], [4.74, 8.61, 47.94], [2.84, 8.97, 47.79], [4.74, 5.71, 47.06], [2.84, 8.64, 45.89], [2.84, 0.27, 45.15], [2.84, 5.74, 45.01], [4.74, 7.21, 44.42], [2.84, 7.57, 44.27], [2.84, 9.42, 43.54], [2.84, 7.24, 42.37], [2.84, 9.09, 41.63], [4.74, 9.45, 41.49], [4.74, 5.82, 40.9], [2.84, 6.18, 40.75], [2.84, 8.02, 40.02], [2.84, 5.85, 38.85], [2.84, 7.69, 38.11], [4.74, 8.04, 37.94], [2.85, 9.53, 37.37], [4.74, 9.86, 37.28], [2.91, 6.56, 36.45], [4.7, 9.56, 35.21], [2.78, 6.1, 34.59], [4.73, 6.37, 34.15], [2.79, 7.96, 33.72], [4.7, 8.32, 33.85], [4.77, 9.1, 32.2], [6.64, 1.44, 52.87], [6.64, 3.05, 52.02], [4.74, 3.54, 52.23], [6.64, 5.0, 51.48], [4.73, 5.37, 51.45], [6.65, 2.12, 50.51], [4.74, 4.98, 49.42], [6.65, 1.63, 48.62], [4.74, 2.03, 48.49], [6.65, 3.5, 47.94], [4.74, 3.86, 47.79], [6.65, 0.6, 47.06], [4.74, 3.53, 45.89], [4.74, 5.38, 45.15], [4.74, 0.63, 45.01], [6.65, 2.11, 44.42], [4.74, 2.47, 44.27], [4.74, 4.31, 43.54], [4.74, 2.14, 42.37], [4.74, 3.98, 41.63], [6.65, 4.34, 41.49], [6.65, 0.71, 40.9], [4.74, 1.07, 40.75], [4.74, 2.92, 40.02], [4.74, 0.74, 38.85], [4.74, 2.59, 38.11], [6.65, 2.91, 37.98], [4.74, 4.4, 37.38], [6.64, 4.76, 37.36], [4.8, 1.54, 36.49], [6.78, 4.28, 35.46], [4.74, 1.29, 34.72], [6.57, 1.25, 34.07], [4.79, 3.1, 33.82], [6.72, 3.26, 34.0], [6.77, 4.89, 33.0], [0.93, 6.55, 52.87], [0.93, 8.16, 52.02], [6.65, 8.65, 52.23], [0.93, 10.11, 51.48], [6.64, 0.26, 51.45], [0.93, 7.22, 50.51], [6.65, 10.08, 49.42], [0.94, 6.74, 48.62], [6.65, 7.13, 48.49], [0.94, 8.61, 47.94], [6.65, 8.97, 47.79], [0.94, 5.71, 47.06], [6.65, 8.64, 45.89], [6.65, 0.27, 45.15], [6.65, 5.74, 45.01], [0.94, 7.21, 44.42], [6.65, 7.57, 44.27], [6.65, 9.42, 43.54], [6.65, 7.24, 42.37], [6.65, 9.09, 41.63], [0.94, 9.45, 41.49], [0.94, 5.82, 40.9], [6.65, 6.18, 40.75], [6.65, 8.02, 40.02], [6.65, 5.85, 38.85], [6.65, 7.69, 38.11], [0.93, 8.01, 37.92], [6.63, 9.51, 37.36], [0.93, 9.9, 37.27], [6.55, 6.56, 36.47], [0.95, 9.4, 35.39], [6.67, 6.14, 34.63], [0.91, 6.45, 34.45], [6.62, 7.99, 33.93], [0.89, 8.37, 33.89], [0.95, 10.08, 33.0]], "relaxed_positions_A": [[3.22, 3.78, 7.61], [0.57, 8.89, 7.61], [5.12, 6.64, 8.31], [6.3, 1.54, 8.31], [1.7, 1.37, 8.56], [2.11, 6.48, 8.56], [5.5, 4.05, 9.69], [5.92, 9.15, 9.69], [2.98, 9.11, 9.73], [0.83, 4.01, 9.74], [3.78, 2.02, 10.97], [0.03, 7.13, 10.97], [3.63, 5.88, 11.44], [0.18, 0.77, 11.44], [4.98, 8.99, 12.59], [6.44, 3.89, 12.59], [1.88, 3.68, 12.7], [1.93, 8.78, 12.7], [5.74, 6.45, 13.95], [5.68, 1.34, 13.95], [2.63, 1.13, 14.06], [1.17, 6.24, 14.06], [3.95, 4.22, 15.15], [7.47, 9.32, 15.15], [3.67, 8.19, 15.75], [0.14, 3.08, 15.75], [4.98, 1.06, 16.84], [6.44, 6.17, 16.84], [1.88, 5.95, 16.95], [1.93, 0.85, 16.95], [5.74, 8.73, 18.2], [5.68, 3.62, 18.2], [2.63, 3.41, 18.31], [1.17, 8.52, 18.31], [3.95, 6.5, 19.4], [7.47, 1.39, 19.4], [3.67, 0.25, 20.01], [0.14, 5.36, 20.01], [4.98, 3.34, 21.09], [6.44, 8.44, 21.09], [1.88, 8.23, 21.2], [1.93, 3.13, 21.2], [5.74, 0.8, 22.45], [5.68, 5.9, 22.45], [2.63, 5.69, 22.56], [1.17, 0.58, 22.56], [3.95, 8.77, 23.65], [7.47, 3.67, 23.65], [3.67, 2.53, 24.26], [0.14, 7.64, 24.26], [4.98, 5.62, 25.34], [6.44, 0.51, 25.34], [1.88, 0.3, 25.45], [1.93, 5.41, 25.45], [5.74, 3.07, 26.7], [5.68, 8.18, 26.7], [2.78, 7.93, 26.74], [1.07, 2.86, 26.74], [3.85, 0.89, 27.88], [7.54, 6.08, 27.95], [3.45, 4.71, 28.49], [0.37, 9.75, 28.42], [5.04, 8.14, 29.92], [6.37, 2.87, 29.48], [1.56, 2.33, 29.66], [2.25, 7.43, 29.55], [0.14, 7.66, 30.82], [3.82, 2.39, 30.74], [2.69, 9.95, 31.71], [0.96, 4.9, 31.76], [4.72, 5.03, 32.14], [6.6, 0.13, 32.02], [2.81, 1.43, 52.92], [2.81, 3.04, 52.06], [0.91, 3.53, 52.27], [2.81, 4.99, 51.52], [0.9, 5.36, 51.5], [2.81, 2.11, 50.55], [0.91, 4.97, 49.46], [2.82, 1.62, 48.66], [0.91, 2.02, 48.54], [2.81, 3.49, 47.98], [0.91, 3.85, 47.84], [2.81, 0.59, 47.1], [0.91, 3.52, 45.93], [0.91, 5.37, 45.2], [0.91, 0.62, 45.06], [2.81, 2.1, 44.46], [0.91, 2.46, 44.32], [0.91, 4.3, 43.58], [0.91, 2.13, 42.41], [0.91, 3.97, 41.68], [2.81, 4.33, 41.54], [2.81, 0.7, 40.94], [0.91, 1.06, 40.8], [0.91, 2.91, 40.06], [0.91, 0.73, 38.89], [0.91, 2.58, 38.16], [2.82, 2.9, 37.99], [0.91, 4.42, 37.49], [2.81, 4.76, 37.35], [0.88, 1.5, 36.44], [2.75, 4.25, 35.44], [0.95, 1.06, 34.58], [2.87, 1.2, 34.22], [0.92, 2.81, 33.59], [2.81, 3.17, 33.94], [2.74, 4.92, 33.03], [4.71, 6.54, 52.92], [4.71, 8.15, 52.06], [2.81, 8.64, 52.27], [4.71, 10.1, 51.52], [2.8, 0.25, 51.5], [4.72, 7.21, 50.55], [2.81, 10.07, 49.46], [4.72, 6.73, 48.66], [2.81, 7.12, 48.54], [4.72, 8.6, 47.98], [2.81, 8.96, 47.84], [4.72, 5.7, 47.1], [2.81, 8.63, 45.93], [2.81, 0.26, 45.2], [2.81, 5.73, 45.06], [4.72, 7.2, 44.46], [2.81, 7.56, 44.32], [2.81, 9.41, 43.58], [2.81, 7.23, 42.41], [2.81, 9.08, 41.68], [4.72, 9.44, 41.54], [4.72, 5.81, 40.94], [2.81, 6.17, 40.8], [2.81, 8.01, 40.06], [2.81, 5.84, 38.89], [2.81, 7.68, 38.16], [4.71, 8.03, 37.97], [2.82, 9.51, 37.39], [4.71, 9.84, 37.33], [2.85, 6.55, 36.48], [4.69, 9.54, 35.23], [2.76, 6.09, 34.63], [4.71, 6.33, 34.19], [2.77, 7.91, 33.74], [4.68, 8.28, 33.9], [4.74, 9.08, 32.23], [6.62, 1.43, 52.92], [6.62, 3.04, 52.06], [4.72, 3.53, 52.27], [6.62, 4.99, 51.52], [4.71, 5.36, 51.5], [6.62, 2.11, 50.55], [4.72, 4.97, 49.46], [6.63, 1.62, 48.66], [4.72, 2.02, 48.54], [6.62, 3.49, 47.98], [4.72, 3.85, 47.84], [6.62, 0.59, 47.1], [4.72, 3.52, 45.93], [4.72, 5.37, 45.2], [4.72, 0.62, 45.06], [6.62, 2.1, 44.46], [4.72, 2.46, 44.32], [4.72, 4.3, 43.58], [4.72, 2.13, 42.41], [4.72, 3.97, 41.68], [6.62, 4.33, 41.54], [6.62, 0.7, 40.94], [4.72, 1.06, 40.8], [4.72, 2.91, 40.06], [4.72, 0.73, 38.89], [4.72, 2.58, 38.16], [6.62, 2.91, 38.02], [4.72, 4.4, 37.44], [6.63, 4.75, 37.4], [4.76, 1.53, 36.53], [6.7, 4.28, 35.49], [4.71, 1.27, 34.76], [6.56, 1.21, 34.1], [4.76, 3.04, 33.81], [6.68, 3.22, 34.04], [6.72, 4.81, 33.01], [0.91, 6.54, 52.92], [0.91, 8.15, 52.06], [6.62, 8.64, 52.27], [0.91, 10.1, 51.52], [6.61, 0.25, 51.5], [0.91, 7.21, 50.55], [6.62, 10.07, 49.46], [0.92, 6.73, 48.66], [6.62, 7.12, 48.54], [0.91, 8.6, 47.98], [6.62, 8.96, 47.84], [0.91, 5.7, 47.1], [6.62, 8.63, 45.93], [6.62, 0.26, 45.2], [6.62, 5.73, 45.06], [0.91, 7.2, 44.46], [6.62, 7.56, 44.32], [6.62, 9.41, 43.58], [6.62, 7.23, 42.41], [6.62, 9.08, 41.68], [0.91, 9.44, 41.54], [0.91, 5.81, 40.94], [6.62, 6.17, 40.8], [6.62, 8.01, 40.06], [6.62, 5.84, 38.89], [6.62, 7.68, 38.16], [0.91, 8.01, 37.97], [6.61, 9.5, 37.38], [0.9, 9.86, 37.31], [6.57, 6.56, 36.5], [0.91, 9.4, 35.41], [6.63, 6.13, 34.68], [0.88, 6.38, 34.38], [6.59, 7.95, 33.92], [0.87, 8.32, 33.92], [0.92, 10.01, 33.0]], "largest_force_eV_per_A": 0.065}, "notes_on_the_results": {"warnings": ["The slab of TiO₂ carries a field, by which its levels are put 0.24 eV lower at the interface than in its middle. The values are less sure for that.", "In r²SCAN's narrower gaps the two crystals' bands overlap, so charge that passes between them may make the offsets too small.", "The joined cell has rearranged, moving an atom of Ge in Ca₂Ge by 3.1 Å and an atom of O in TiO₂ by 1.5 Å, and another search could end elsewhere.", "The crystals have begun to react or mix, and the values include that. These atoms have lost at least half of their shortest bonds to their own crystal, and are bonded to the other: 1 O of TiO₂ (from Ti to Ca)."]}, "run_times": ["structure search with the learned potential PET-MAD and D3 (216 atoms): 650 s on 16 vCPUs (AMD EPYC).", "r²SCAN+rVV10 potentials and edges of a bulk crystal in our DFT code, 2 runs (6 to 12 atoms): 6 to 7 s each on 16 vCPUs (AMD EPYC, Intel Xeon).", "HSE06 band edges of a bulk crystal in our DFT code, 2 runs (6 to 12 atoms): 8 to 10 s each on 16 vCPUs (AMD EPYC).", "r²SCAN+rVV10 relaxation of a slab in our DFT code, 3 runs (72 to 216 atoms): 41 to 2,687 s each on 16 vCPUs (AMD EPYC, Intel Xeon).", "r²SCAN+rVV10 single point of a slab in our DFT code, 3 runs (72 to 216 atoms): 46 to 681 s each on 16 vCPUs (AMD EPYC, Intel Xeon)."]}